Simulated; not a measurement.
{"series": "Cu at the Σ5 (310)[001] symmetric tilt boundary of fcc metals", "what_changes": "the host", "about": "These values are gathered from the members' own records, and the series may have further members that aren't given here. A pair of members is compared in the methods that have both. The methods disagree on it if two put it in opposite orders, each by more than any stated margin, and it's otherwise too close to tell if one is within that margin. Signs are counted likewise. A percentage is null where the mean size is within the margin. Agreement between methods doesn't show that they're right.", "quantities": [{"quantity": "segregation energy, in eV: the guest's lowest form at the boundary less its lowest in the bulk, so negative where it's bound", "methods_and_checks": [{"for": ["Al", "Rh", "Ir"], "about": "r²SCAN relaxations, from a learned potential's search, with the other methods as single points on those structures, scaled to their own lattices. They're at 0 K, with one guest in a small periodic cell. In our tests on 14 cases in metals, twice the area moved the lowest segregation energy by 0.04 eV on average (6% of the mean size, and at most 0.20 eV), and the change in the work of separation by 0.05 eV on average (5% of the mean size, and at most 0.39 eV). Harder searches on other potentials found a form over 0.05 eV lower, in the bulk or at the boundary, in none of 40 random cases, and on the faces in 1 of 40. This sort missed its lab check, of segregation energies in metals. Differences between guests' enthalpies in one metal were off by 0.43 eV, or 139% of their measured size. The median of three of our higher-energy boundaries stood for a polycrystal. Ours is the lowest site's energy at 0 K, while a measurement is made hot, and averages over many sites."}, {"for": ["Ni"], "about": "In our tests on 14 cases in metals, twice the area moved the lowest segregation energy by 0.04 eV on average (6% of the mean size, and at most 0.20 eV), and the change in the work of separation by 0.05 eV on average (5% of the mean size, and at most 0.39 eV). Harder searches on other potentials found a form over 0.05 eV lower, in the bulk or at the boundary, in none of 40 random cases, and on the faces in 1 of 40. This sort missed its lab check, of segregation energies in metals. Differences between guests' enthalpies in one metal were off by 0.43 eV, or 139% of their measured size. The median of three of our higher-energy boundaries stood for a polycrystal. Ours is the lowest site's energy at 0 K, while a measurement is made hot, and averages over many sites."}], "members": [{"member": "Al", "r²SCAN": -0.45, "PBEsol": -0.5, "RPBE": -0.35}, {"member": "Ni"}, {"member": "Rh", "r²SCAN": -0.17, "PBEsol": -0.21, "RPBE": -0.15}, {"member": "Ir", "r²SCAN": -0.23, "PBEsol": -0.23, "RPBE": -0.28}]}, {"quantity": "change in the ideal work of separation, in eV for each guest, when the boundary is parted into two free faces, with the guest in its lowest form on or just under either face", "methods_and_checks": [{"for": ["Al", "Rh", "Ir"], "about": "r²SCAN relaxations, from a learned potential's search, with the other methods as single points on those structures, scaled to their own lattices. They're at 0 K, with one guest in a small periodic cell. In our tests on 14 cases in metals, twice the area moved the lowest segregation energy by 0.04 eV on average (6% of the mean size, and at most 0.20 eV), and the change in the work of separation by 0.05 eV on average (5% of the mean size, and at most 0.39 eV). Harder searches on other potentials found a form over 0.05 eV lower, in the bulk or at the boundary, in none of 40 random cases, and on the faces in 1 of 40. This sort passed its lab check, of the sign of a guest's effect on cohesion in metals. Most of those measurements are loose, and the size of the change is unchecked."}, {"for": ["Ni"], "about": "In our tests on 14 cases in metals, twice the area moved the lowest segregation energy by 0.04 eV on average (6% of the mean size, and at most 0.20 eV), and the change in the work of separation by 0.05 eV on average (5% of the mean size, and at most 0.39 eV). Harder searches on other potentials found a form over 0.05 eV lower, in the bulk or at the boundary, in none of 40 random cases, and on the faces in 1 of 40. This sort passed its lab check, of the sign of a guest's effect on cohesion in metals. Most of those measurements are loose, and the size of the change is unchecked."}], "members": [{"member": "Al", "r²SCAN": 0.3, "PBEsol": 0.33, "RPBE": 0.17}, {"member": "Ni"}, {"member": "Rh", "r²SCAN": -0.58, "PBEsol": -0.65, "RPBE": -0.58}, {"member": "Ir", "r²SCAN": -0.96, "PBEsol": -1.07, "RPBE": -0.89}]}]}